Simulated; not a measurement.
{"material": "Pnma NiSi(001) on P-6m2 InSe(0001)", "family": "metals on semiconductors and insulators", "design": {"substrate": "InSe P-6m2", "film": "NiSi", "fit": 1}, "method": "One abrupt interface between two stoichiometric slabs in vacuum, at 0 K, with the film strained to the substrate. Indices are on the axes of each space group's standard setting. Each crystal was relaxed beforehand in r²SCAN+rVV10 in VASP. The learned potential PET-MAD ranked its faces and endings, and with D3 chose the arrangement, and but for magnetic metals and some other magnets set the film's thinning and inner displacements and each slab's far face, which DFT holds as they are. r²SCAN+rVV10 in our DFT code (PAW, 480 eV, dipole correction) relaxed up to 6 Å on each side of the interface, and the same atoms of each slab alone, for up to three pairs of endings. The values are those of the pair with the highest work of separation less the cost of its two cuts, which is the potential's less what the bare slabs gain in DFT. Band edges are those of the unstrained bulk crystals in HSE06, plus any spin–orbit shift from r²SCAN in VASP, lined up by the atoms' potentials in each slab's middle, and followed to the interface along any field there.", "check_against_measurements": {"summary": "The barriers were compared with published measurements on 249 pairs, whatever face was measured and with a pair's two barriers related by its measured gap, and were 0.45 eV off for electrons and 0.53 for holes (root mean square), with the largest misses on wide gaps. Their differences between two substrates under one metal beat predicting none, though for electrons only narrowly without the gaps of over 5 eV, but those between two metals on one substrate didn't: they were 0.44 eV off against 0.38, though 70% of those measured at 0.2 eV or more had the right sign. The works were compared with those of 62 pairs, mostly from liquid drops on ceramics or glass and then raised by 28% (the median by which the solid metals' calculated surface energies exceed their liquids' measured surface tensions), and were 0.76 J/m² too high on average, most of all on nitrides, SiC and diamond, and their differences were worse than predicting none (1.04 against 0.54 J/m²). The dipole is unchecked. Where two metals' barriers were calculated to differ by 0.65 eV or more, the measured difference was typically a third of that, so a ranking of metals is the calculation's, and may not hold in real contacts. The 25 electron barriers that were calculated at 0.6 eV or less, with 1.5 eV or more for holes, were 0.5 eV too low on average. About a fifth of the library was added after this comparison: most of its magnets, ordered alloys and semimetals, every crystal of over 24 atoms, and those with Pr, Nd or a noble gas. Eleven electron barriers with those metals, seven of them Cr's, were then 0.77 eV off, or 0.43 without Cr on BN, which was 2.2 eV too low. Three more were stopped unfinished.", "properties": {"electron barrier": {"bar": "missed, with an error in a change of substrate of 0.63 eV, against a bar of 0.40 and 1.31 for predicting no change", "least_change_taken_as_resolved": "0.65 eV"}, "hole barrier": {"bar": "missed, with an error in a change of substrate of 0.80 eV, against a bar of 0.40 and 1.71 for predicting no change", "least_change_taken_as_resolved": "0.8 eV"}}, "failed": {"a barrier's change between two metals on one substrate": "an error of 0.44 eV, against a bar of 0.40 and 0.38 for predicting no change", "work of separation": "an error in a change of 1.04 J/m², against a bar of 0.45 and 0.54 for predicting no change"}}, "known_limit": "Against measurements of liquid metals on crystals with a gap, this method's works of separation did worse than predicting no change. They are those of ideal, clean faces, and can be many times the measured ones, above all on diamond, SiC and nitrides.", "warnings": ["Nothing tests how far the two crystals would react in time, or whether this interface could be grown. Other faces, endings or oxygen contents can give very different values."], "caution": "Some of these results are doubtful; see the notes after them.", "substrate": {"formula": "InSe", "space_group": "P-6m2", "lattice_lengths_A": [4.026, 4.026, 16.891], "face": "(0001)", "cells_in_the_ending": 1, "outer_planes_before_relaxing": "Se, In at 1.3 Å", "on_the_relaxed_bare_face": "each element's outermost atom lies at a depth of 0.0 Å for Se and 1.3 Å for In", "hse06_gap_eV": 1.1, "r2scan_rvv10_gap_without_spin_orbit_coupling_eV": 0.79, "spin_orbit_coupling_included": true, "bare_ionisation_energy_eV": 5.66, "bare_electron_affinity_eV": 4.56}, "film": {"formula": "NiSi", "space_group": "Pnma", "lattice_lengths_A": [5.109, 3.329, 5.567], "face": "(001)", "cells_in_the_ending": 1, "outer_planes_before_relaxing": "Si, Ni at 0.6 Å, Ni at 1.3 Å, Si at 1.9 Å", "on_the_relaxed_bare_face": "each element's outermost atom lies at a depth of 0.0 Å for Si and 0.2 Å for Ni", "note": "The lattice lengths are the unstrained crystal's, and the bare levels the strained film's.", "bare_work_function_eV": 4.32}, "fit": "4 cells of NiSi(001) on 5 of InSe(0001), with [010] along [1-100], in 70.2 Å² and 160 atoms; the film is strained by +4.8% and −1.5% in the plane and −3.2% along its normal", "values": {"electron_barrier_eV": -0.25, "hole_barrier_eV": 1.35, "work_of_separation_J_per_m2": 0.46, "shortest_distance_across_A": 2.49, "interface_dipole_eV": 0.0}, "standard_errors": {"electron_barrier_eV": 0.25, "hole_barrier_eV": 0.25, "interface_dipole_eV": 0.25}, "definitions": {"electron_barrier_eV": "The substrate's conduction edge less the Fermi level.", "hole_barrier_eV": "The Fermi level less the substrate's valence edge.", "work_of_separation_J_per_m2": "The energy to part the interface into two relaxed slabs, with the film still strained.", "shortest_distance_across_A": "The shortest distance between an atom of the substrate and one of the film.", "interface_dipole_eV": "How far joining raises the film's levels against the substrate's, from where a common vacuum level puts them.", "standard_errors": "Rough allowances for tied endings, a field in a slab, charge in r²SCAN's bands or a semimetal's gap on the k-mesh. They aren't statistical, and leave out the method's own error."}, "search": ["the learned potential PET-MAD, with D3's dispersion, relaxed 32 placings, and has a work of separation of 0.62 J/m² for this one", "InSe ends, before relaxing and in one cell of its face, in Se, In at 1.3 Å", "NiSi ends, before relaxing and in one cell of its face, in Si, Ni at 0.6 Å, Ni at 1.3 Å, Si at 1.9 Å"], "other_endings": [], "bonding": "shortest distance across 2.49 Å (Ni–Se, the film's atom first); contacts within 1.17 times their covalent radii and 0.7 Å of both atoms' shortest: Ni–Se 2.8 per nm² at 2.49–2.60 Å, Si–Se 2.8 per nm² at 2.54–2.69 Å", "structure": {"cell_A": [[0.0, 6.973, 0.0], [-10.065, -3.487, 0.0], [0.0, 0.0, 60.48]], "symbols": "Se In In Se Se In In Se Se In In Se Se In In Se Se In In Se Se In In Se Se In In Se Se In In Se Se In In Se Se In In Se Se In In Se Se In In Se Se In In Se Se In In Se Se In In Se Se In In Se Se In In Se Se In In Se Se In In Se Se In In Se Si Ni Ni Si Si Ni Ni Si Si Ni Ni Si Si Ni Ni Si Si Ni Ni Si Si Ni Ni Si Si Ni Ni Si Si Ni Ni Si Si Ni Ni Si Si Ni Ni Si Si Ni Ni Si Si Ni Ni Si Si Ni Ni Si Si Ni Ni Si Si Ni Ni Si Si Ni Ni Si Si Ni Ni Si Si Ni Ni Si Si Ni Ni Si Si Ni Ni Si", "substrate_atoms": 80, "positions_from_the_learned_potential_A": [[-8.05, 0.01, 7.86], [-8.05, 2.33, 9.13], [-8.05, 2.32, 11.92], [-8.05, 0.0, 13.18], [-6.04, 1.16, 16.31], [-8.05, 0.0, 17.57], [-8.05, 0.0, 20.36], [-6.04, 1.16, 21.63], [-8.05, 0.0, 24.75], [-8.05, 2.32, 26.02], [-8.05, 2.32, 28.81], [-8.05, 0.0, 30.07], [-6.04, 1.16, 33.2], [-8.06, 0.01, 34.48], [-8.09, 0.11, 37.35], [-6.05, 1.21, 38.7], [-4.02, 0.01, 7.86], [-4.02, 2.33, 9.13], [-4.03, 2.32, 11.92], [-4.03, 0.0, 13.18], [-2.01, 1.16, 16.31], [-4.03, 0.0, 17.57], [-4.03, 0.0, 20.36], [-2.01, 1.16, 21.63], [-4.03, 0.0, 24.75], [-4.03, 2.32, 26.02], [-4.03, 2.32, 28.81], [-4.03, 0.0, 30.07], [-2.01, 1.16, 33.2], [-4.03, 0.01, 34.5], [-3.96, 0.05, 37.42], [-1.84, 1.27, 38.61], [-6.03, 3.49, 7.86], [-6.03, -1.16, 9.13], [-6.04, -1.16, 11.92], [-6.04, 3.49, 13.18], [-4.03, 4.65, 16.31], [-6.04, 3.49, 17.57], [-6.04, 3.49, 20.36], [-4.03, 4.65, 21.63], [-6.04, 3.49, 24.75], [-6.04, -1.16, 26.02], [-6.04, -1.16, 28.81], [-6.04, 3.49, 30.07], [-4.03, 4.65, 33.2], [-6.04, 3.48, 34.4], [-5.94, 3.37, 37.16], [-3.98, 4.53, 38.52], [-10.06, -3.48, 7.86], [-10.06, -1.16, 9.13], [-10.06, -1.16, 11.92], [0.0, 0.0, 13.18], [-8.05, -2.32, 16.31], [0.0, 0.0, 17.57], [0.0, 0.0, 20.36], [-8.05, -2.32, 21.63], [0.0, 0.0, 24.75], [-10.06, -1.16, 26.02], [-10.06, -1.16, 28.81], [0.0, 0.0, 30.07], [-8.05, -2.32, 33.2], [-0.01, 6.97, 34.43], [-0.02, 6.92, 37.21], [-7.98, -2.42, 38.4], [-2.01, 3.49, 7.86], [-2.01, 5.82, 9.13], [-2.01, 5.81, 11.92], [-2.01, 3.49, 13.18], [0.0, 4.65, 16.31], [-2.01, 3.49, 17.57], [-2.01, 3.49, 20.36], [0.0, 4.65, 21.63], [-2.01, 3.49, 24.75], [-2.01, 5.81, 26.02], [-2.01, 5.81, 28.81], [-2.01, 3.49, 30.07], [0.0, 4.65, 33.2], [-2.01, 3.49, 34.42], [-1.9, 3.51, 37.17], [-0.09, 4.73, 38.67], [-0.52, 3.65, 52.62], [-9.16, 1.91, 52.45], [-6.61, 1.91, 51.81], [-8.1, 0.17, 51.45], [-9.91, 1.91, 50.29], [-1.38, 3.65, 49.88], [-8.91, 0.16, 49.19], [-7.34, 1.91, 48.7], [-0.53, 3.65, 47.69], [-9.02, 1.91, 47.19], [-6.5, 1.91, 46.51], [-8.08, 0.16, 46.01], [-9.87, 1.91, 45.01], [-1.34, 3.64, 44.48], [-8.92, 0.18, 43.78], [-7.37, 1.93, 43.33], [-0.51, 3.62, 42.22], [-9.08, 2.08, 41.82], [-6.59, 1.82, 41.06], [-8.13, 0.16, 41.35], [-5.56, 0.16, 52.62], [-4.12, 1.91, 52.45], [-1.57, 1.91, 51.81], [-3.06, 0.17, 51.45], [-4.88, 1.91, 50.29], [-6.41, 0.16, 49.88], [-3.87, 0.16, 49.19], [-2.31, 1.91, 48.7], [-5.56, 0.16, 47.69], [-3.99, 1.91, 47.19], [-1.47, 1.91, 46.51], [-3.04, 0.16, 46.01], [-4.82, 1.91, 45.01], [-6.4, 0.19, 44.51], [-3.87, 0.19, 43.82], [-2.34, 1.94, 43.34], [-5.54, 0.21, 42.3], [-4.07, 1.97, 41.85], [-1.63, 1.95, 41.09], [-3.02, 0.13, 41.3], [-0.52, 0.16, 52.62], [-9.16, -1.58, 52.45], [-6.61, -1.58, 51.81], [-8.1, 3.65, 51.45], [-9.91, -1.58, 50.29], [-1.38, 0.16, 49.88], [-8.91, 3.65, 49.19], [-7.34, -1.58, 48.7], [-0.53, 0.16, 47.69], [-9.02, -1.58, 47.19], [-6.5, -1.58, 46.51], [-8.08, 3.65, 46.01], [-9.85, -1.58, 45.0], [-1.37, 0.18, 44.49], [-8.96, 3.64, 43.86], [-7.42, -1.59, 43.45], [-0.62, 0.17, 42.27], [-9.1, -1.73, 41.87], [-6.6, -1.52, 41.33], [-7.88, 3.69, 40.77], [-5.56, 3.65, 52.62], [-4.12, 5.4, 52.45], [-1.57, 5.4, 51.81], [-3.06, 3.65, 51.45], [-4.88, -1.58, 50.29], [-6.41, 3.65, 49.88], [-3.87, 3.65, 49.19], [-2.31, 5.39, 48.7], [-5.56, 3.65, 47.69], [-3.99, 5.39, 47.19], [-1.47, 5.39, 46.51], [-3.04, 3.65, 46.01], [-4.83, -1.57, 44.98], [-6.4, 3.64, 44.47], [-3.91, 3.63, 43.85], [-2.33, 5.37, 43.41], [-5.61, 3.62, 42.21], [-4.11, 5.35, 42.01], [-1.58, 5.32, 41.2], [-3.17, 3.71, 40.84]], "relaxed_positions_A": [[-8.05, 0.01, 7.86], [-8.05, 2.33, 9.13], [-8.05, 2.32, 11.92], [-8.05, 0.0, 13.18], [-6.04, 1.16, 16.31], [-8.05, 0.0, 17.57], [-8.05, 0.0, 20.36], [-6.04, 1.16, 21.63], [-8.05, 0.0, 24.75], [-8.05, 2.32, 26.02], [-8.05, 2.32, 28.81], [-8.05, 0.0, 30.07], [-6.04, 1.16, 33.2], [-8.05, 0.01, 34.5], [-8.12, 0.15, 37.36], [-6.07, 1.23, 38.73], [-4.02, 0.01, 7.86], [-4.02, 2.33, 9.13], [-4.03, 2.32, 11.92], [-4.03, 0.0, 13.18], [-2.01, 1.16, 16.31], [-4.03, 0.0, 17.57], [-4.03, 0.0, 20.36], [-2.01, 1.16, 21.63], [-4.03, 0.0, 24.75], [-4.03, 2.32, 26.02], [-4.03, 2.32, 28.81], [-4.03, 0.0, 30.07], [-2.01, 1.16, 33.2], [-4.02, 0.01, 34.52], [-3.99, 0.07, 37.42], [-1.85, 1.29, 38.6], [-6.03, 3.49, 7.86], [-6.03, -1.16, 9.13], [-6.04, -1.16, 11.92], [-6.04, 3.49, 13.18], [-4.03, 4.65, 16.31], [-6.04, 3.49, 17.57], [-6.04, 3.49, 20.36], [-4.03, 4.65, 21.63], [-6.04, 3.49, 24.75], [-6.04, -1.16, 26.02], [-6.04, -1.16, 28.81], [-6.04, 3.49, 30.07], [-4.03, 4.65, 33.2], [-6.04, 3.48, 34.4], [-5.97, 3.38, 37.16], [-4.01, 4.55, 38.5], [-10.06, -3.48, 7.86], [-10.06, -1.16, 9.13], [-10.06, -1.16, 11.92], [0.0, 0.0, 13.18], [-8.05, -2.32, 16.31], [0.0, 0.0, 17.57], [0.0, 0.0, 20.36], [-8.05, -2.32, 21.63], [0.0, 0.0, 24.75], [-10.06, -1.16, 26.02], [-10.06, -1.16, 28.81], [0.0, 0.0, 30.07], [-8.05, -2.32, 33.2], [-0.01, 6.97, 34.43], [-0.04, 6.92, 37.2], [-7.99, -2.4, 38.39], [-2.01, 3.49, 7.86], [-2.01, 5.82, 9.13], [-2.01, 5.81, 11.92], [-2.01, 3.49, 13.18], [0.0, 4.65, 16.31], [-2.01, 3.49, 17.57], [-2.01, 3.49, 20.36], [0.0, 4.65, 21.63], [-2.01, 3.49, 24.75], [-2.01, 5.81, 26.02], [-2.01, 5.81, 28.81], [-2.01, 3.49, 30.07], [0.0, 4.65, 33.2], [-2.01, 3.49, 34.42], [-1.93, 3.54, 37.17], [-0.14, 4.75, 38.7], [-0.53, 3.65, 52.67], [-9.16, 1.91, 52.49], [-6.61, 1.91, 51.86], [-8.1, 0.16, 51.49], [-9.92, 1.91, 50.33], [-1.39, 3.65, 49.93], [-8.91, 0.16, 49.24], [-7.35, 1.91, 48.75], [-0.53, 3.65, 47.73], [-9.03, 1.9, 47.23], [-6.51, 1.9, 46.56], [-8.08, 0.16, 46.06], [-9.86, 1.89, 45.04], [-1.36, 3.64, 44.5], [-8.93, 0.17, 43.81], [-7.4, 1.92, 43.33], [-0.51, 3.61, 42.21], [-9.09, 2.1, 41.79], [-6.61, 1.82, 41.08], [-8.16, 0.16, 41.37], [-5.56, 0.16, 52.67], [-4.13, 1.91, 52.49], [-1.58, 1.91, 51.86], [-3.07, 0.16, 51.49], [-4.88, 1.91, 50.33], [-6.42, 0.16, 49.93], [-3.88, 0.16, 49.24], [-2.31, 1.91, 48.75], [-5.57, 0.16, 47.73], [-3.99, 1.9, 47.23], [-1.48, 1.9, 46.56], [-3.05, 0.16, 46.06], [-4.83, 1.9, 45.05], [-6.42, 0.19, 44.53], [-3.88, 0.18, 43.85], [-2.35, 1.93, 43.35], [-5.55, 0.21, 42.32], [-4.08, 1.97, 41.88], [-1.63, 1.91, 41.12], [-3.06, 0.13, 41.31], [-0.53, 0.16, 52.67], [-9.16, -1.58, 52.49], [-6.61, -1.58, 51.86], [-8.1, 3.65, 51.49], [-9.92, -1.58, 50.33], [-1.39, 0.16, 49.93], [-8.91, 3.65, 49.24], [-7.35, -1.58, 48.75], [-0.53, 0.16, 47.73], [-9.03, -1.58, 47.23], [-6.51, -1.58, 46.56], [-8.08, 3.65, 46.06], [-9.86, -1.58, 45.04], [-1.38, 0.17, 44.52], [-8.96, 3.63, 43.89], [-7.44, -1.59, 43.47], [-0.62, 0.17, 42.31], [-9.1, -1.75, 41.87], [-6.61, -1.52, 41.37], [-7.87, 3.69, 40.77], [-5.56, 3.65, 52.67], [-4.13, 5.39, 52.49], [-1.58, 5.39, 51.86], [-3.07, 3.65, 51.49], [-4.88, -1.58, 50.33], [-6.42, 3.65, 49.93], [-3.88, 3.65, 49.24], [-2.31, 5.39, 48.75], [-5.57, 3.65, 47.73], [-3.99, 5.39, 47.23], [-1.48, 5.39, 46.56], [-3.05, 3.65, 46.06], [-4.83, -1.58, 45.02], [-6.42, 3.63, 44.5], [-3.92, 3.63, 43.88], [-2.34, 5.37, 43.42], [-5.61, 3.61, 42.22], [-4.11, 5.34, 42.0], [-1.59, 5.35, 41.24], [-3.12, 3.69, 40.89]], "largest_force_eV_per_A": 0.026}, "notes_on_the_results": {"warnings": ["The Fermi level has reached r²SCAN's own conduction band, whose carriers hold it back, so the barriers are less sure. The edges are read just behind the relaxed atoms.", "A negative barrier's size isn't reliable, since the edges were corrected after the charge had settled, and the k-mesh misses the band's extremum. It means that there is little or no barrier, and that the other is about the gap."]}, "run_times": ["structure search with the learned potential PET-MAD and D3 (160 atoms): 180 s on 16 vCPUs (AMD EPYC).", "r²SCAN+rVV10 potentials and edges of a bulk crystal in our DFT code (8 atoms): 7 s on 16 vCPUs (AMD EPYC).", "HSE06 band edges of a bulk crystal in our DFT code (8 atoms): 10 s on 16 vCPUs (AMD EPYC).", "r²SCAN+rVV10 relaxation of a slab in our DFT code, 3 runs (80 to 160 atoms): 71 to 758 s each on 16 vCPUs (AMD EPYC, Intel Xeon).", "r²SCAN+rVV10 single point of a slab in our DFT code (160 atoms): 998 s on 60 vCPUs (Intel Xeon).", "r²SCAN+rVV10 single point of a slab in our DFT code, 2 runs (80 atoms): 123 to 176 s each on 16 vCPUs (AMD EPYC, Intel Xeon)."]}